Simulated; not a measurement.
{"series": "Thermal ALD on Pt(111) from Pt(PF3)4", "what_changes": "the co-reactant", "about": "These values are gathered from the members' own records, and the series may have further members that aren't given here. A pair of members is compared in the methods that have both. The methods disagree on it if two put it in opposite orders, each by more than any stated margin, and it's otherwise too close to tell if one is within that margin. Signs are counted likewise. A percentage is null where the mean size is within the margin. Agreement between methods doesn't show that they're right.", "quantities": [{"quantity": "the lowest temperature at which the film grows, limited or not, in K", "methods_and_checks": ["Our own mean-field simulations of thermal ALD on one face of the film, every 25 °C from 50 to 650 °C, with rate constants from plane-wave DFT: rev-vdW-DF2's structures and vibrations, and each functional's single points. Doses are 10 Pa of the precursor for 2 s and 100 Pa of each co-reactant for 10 s. optB88-vdW is close kin to rev-vdW-DF2, and RPBE has no dispersion, which can give a molecule a false barrier to landing. The model has only the film's own surface and buries free carbon only where a quantity says so, so it can miss the decomposition that ends a real window. It assumes that by-products never return, so that an uphill cycle can run, that a dose of Si or B limits itself, and that just one layer of a compound film can react in a cycle, and mixes freely. It also assumes that H and a co-reactant's own species don't crowd the precursor's, though in DFT's layers they do. Many windows rest on that, so a note gives rev-vdW-DF2's value with shared crowding where it differs. Each cycle has its own list of steps, whose choice can change a carbon-bearing precursor's growth hundreds of times, and decide whether there is any. A full layer can jam, since a step's products need their whole size in it, which can give a false lack of growth. Growth can be very sensitive to those sizes: making one residue 7% smaller cut one cycle's a hundredfold, and giving fragments that differ only in H their own sizes, in place of one, moved some onsets by over 200 K, in several functionals alike. Growth counts as the film's where it's near its composition, the precursor doesn't go on depositing with its residues, and no one foreign solid stays favoured, with over one atom a nm² of its foreign elements on the face, through all the doses (in unlimited growth, the precursor's) of the last cycle, or of most of the last ones where they swing. One usually is after some dose, so a real film may be impure. Growth doesn't count as self-limited where a longer dose of the precursor, or of a co-reactant with Al or Zn, was found to raise the deposit steeply, to several layers. All four functionals put every checked deposition from a halide, a carbonyl or RuO4 too far uphill, by about half of its enthalpy's mean size, so a lack of growth, or etching, may be false even where they agree. This model missed our pass mark against published processes (70% of each outcome right, and temperatures within 50 K, better than guessing their median and 75% in order). So did an earlier version, whose cases guided its changes. It ran at its own doses, on flat faces, and is fitted to no case, but wasn't built blind to any. Growth counted, self-limited or not, at any temperature that the paper tried, unless one foreign solid stayed favoured. The figures are rev-vdW-DF2's. Its new cases are too few for a pass. Of 6 processes that grew the metal, it grew it in 3, but all of those are just old cases with one more dose. In 6 that grew an oxide or a nitride, it grew no metal, but nothing else either. For 7 precursors, its temperatures of decomposition were a mean 219 K from the published ones (42% of the absolute temperature; +162 K with its sign), or 120 K (23%; +40 K) if their carbon can become graphite, against 85 K for guessing their median. Many of the published ones are only upper bounds, and one is disputed. On the old cases, which are no test of the changes, it grew the metal in 19 of the 24 that did (RPBE in 4, and rev-vdW-DF2 in 2 if every adsorbate crowds every other), and wrongly in 3 of the 11 that didn't. It was off by 78 K (16%; +58 K) in 18 lowest reported temperatures of growth, against 47 K for guessing, and by 267 K (50%; +255 K) in 8 of decomposition, or 126 K (24%; +37 K) with graphite, against 86 K. Temperatures outside 50 to 650 °C count as those ends, and without graphite 9 of the 15 precursors didn't decompose below 650 °C. Most of the processes that grew the metal burn the ligands of Ru, Rh or Ir, and none confirms the model's growth from a chloride, or of a silicide or an aluminide. The model also missed our pass mark on published processes for Co, Cu, Ni, Pt, W and four nitrides, with no silicide or aluminide among them. They were listed beforehand, but the model was then changed after runs on closely related cycles, and a few weren't calculated. In rev-vdW-DF2 it grew the metal in 13 of 15 that did (7 if every adsorbate crowds every other, and 4 in RPBE), though two of those were only a Cu precursor's own decomposition. The count stayed at 13 until more of nitrogen's steps were added, which made it 14, but that came after these results had been seen, so the gain is no test. It grew the metal in just 2 of 12 more that had been set aside as poorer tests. It grew a conducting nitride in 2 of 10 that did, and only from 450 °C. Of 28 that gave an oxide, another nitride or nothing, it wrongly grew the conductor in 11 (4 with that crowding), and nothing in 14. With O₂ or O₃ as the only co-reactant, all 12 processes of Co, Cu, Ni and W really gave oxides, but it gave the metal in 7. It was off by a mean 122 K (23% of the absolute temperature; +89 K with its sign) in 11 lowest reported temperatures of growth, most of all on the nitrides, against 79 K for guessing their median. In 11 temperatures of decomposition, many only bounds and none on Cu or Ni, it was off by 264 K (51%; +264 K), or 135 K (26%; +84 K) with graphite, against 66 K. Those figures count as 650 °C the 2 that didn't grow below that, and the 7 that didn't decompose (1 with graphite)."], "members": [{"member": "(CH3)2NNH2", "note": "None up to 923 K in rev-vdW-DF2, optB88-vdW and RPBE. With shared crowding, 548 K. The cycles already deposit from 498 K in rev-vdW-DF2 (solid C), 498 K in r²SCAN+rVV10 (solid C) and 498 K in optB88-vdW (solid C), and only the favouring of that solid keeps this from counting. How much of it would form wasn't calculated.", "r²SCAN+rVV10": 823.0}, {"member": "(CH3)3CNH2", "note": "None up to 923 K in rev-vdW-DF2, r²SCAN+rVV10, optB88-vdW and RPBE. The cycles already deposit from 323 K in rev-vdW-DF2 (solid C), 398 K in r²SCAN+rVV10 (solid C) and 323 K in optB88-vdW (solid C), and only the favouring of that solid keeps this from counting. How much of it would form wasn't calculated."}, {"member": "CH3CH(CH3)OH", "note": "None up to 923 K in rev-vdW-DF2, optB88-vdW and RPBE. Perhaps lower in r²SCAN+rVV10. The cycles already deposit from 323 K in rev-vdW-DF2 (solid C) and 323 K in optB88-vdW (solid C), and only the favouring of that solid keeps this from counting. How much of it would form wasn't calculated.", "r²SCAN+rVV10": 323.0}, {"member": "CH3CH2I and then H2", "note": "None up to 923 K in RPBE. Perhaps lower in r²SCAN+rVV10. With shared crowding, 323 K. The cycles already deposit from 323 K in rev-vdW-DF2 (solid C) and 323 K in optB88-vdW (solid C), and only the favouring of that solid keeps this from counting. How much of it would form wasn't calculated. ", "rev-vdW-DF2": 523.0, "r²SCAN+rVV10": 323.0, "optB88-vdW": 523.0}, {"member": "CH3CH2OH", "note": "None up to 923 K in rev-vdW-DF2, optB88-vdW and RPBE. Perhaps lower in r²SCAN+rVV10. The cycles already deposit from 323 K in rev-vdW-DF2 (solid C) and 323 K in optB88-vdW (solid C), and only the favouring of that solid keeps this from counting. How much of it would form wasn't calculated. ", "r²SCAN+rVV10": 323.0}, {"member": "CH3OH", "note": "None up to 923 K in RPBE. Perhaps lower in r²SCAN+rVV10. The cycles already deposit from 323 K in rev-vdW-DF2 (solid C) and 323 K in optB88-vdW (solid C), and only the favouring of that solid keeps this from counting. How much of it would form wasn't calculated. Its outcome depends on steps whose tops weren't found.", "rev-vdW-DF2": 498.0, "r²SCAN+rVV10": 323.0, "optB88-vdW": 473.0}, {"member": "H2", "note": "None up to 923 K in RPBE. Perhaps lower in rev-vdW-DF2, r²SCAN+rVV10 and optB88-vdW. ", "rev-vdW-DF2": 323.0, "r²SCAN+rVV10": 323.0, "optB88-vdW": 323.0}, {"member": "H2O", "note": "None up to 923 K in RPBE. Perhaps lower in rev-vdW-DF2, r²SCAN+rVV10 and optB88-vdW.", "rev-vdW-DF2": 323.0, "r²SCAN+rVV10": 323.0, "optB88-vdW": 323.0}, {"member": "H2O2", "note": "None up to 923 K in RPBE. Perhaps lower in rev-vdW-DF2, r²SCAN+rVV10 and optB88-vdW. With shared crowding, 498 K. At 75 °C rev-vdW-DF2 favours solid PtO2 after H2O2, by 0.40 eV an atom. The model keeps such atoms on top, for another dose to remove, so a real film may be less pure, or that solid. PtO2 leaves as fast as its vapour pressure in the model allows at 425 to 525 °C in rev-vdW-DF2; 625 to 650 °C in r²SCAN+rVV10; 450 to 600 °C in optB88-vdW. That rate is an upper bound, and the pressure can be several powers of ten off, so any etching, onset or end of growth there is unsure. Up to 400 °C the film is etched as PtO2 in only some functionals (225 to 400 °C in RPBE), so that may be their error. At 225 °C that gas's vapour pressure is about 1e-15 Pa in rev-vdW-DF2, 1e-23 Pa in r²SCAN+rVV10, 1e-16 Pa in optB88-vdW and 1e0 Pa in RPBE.", "rev-vdW-DF2": 323.0, "r²SCAN+rVV10": 323.0, "optB88-vdW": 323.0}, {"member": "HCHO", "note": "None up to 923 K in RPBE. Perhaps lower in rev-vdW-DF2 and optB88-vdW. Its outcome depends on steps whose tops weren't found.", "rev-vdW-DF2": 323.0, "r²SCAN+rVV10": 348.0, "optB88-vdW": 323.0}, {"member": "HCOOH", "note": "None up to 923 K in RPBE. Perhaps lower in rev-vdW-DF2, r²SCAN+rVV10 and optB88-vdW.", "rev-vdW-DF2": 323.0, "r²SCAN+rVV10": 323.0, "optB88-vdW": 323.0}, {"member": "HI and then H2", "note": "None up to 923 K in RPBE. Perhaps lower in rev-vdW-DF2, r²SCAN+rVV10 and optB88-vdW. At 50 °C rev-vdW-DF2 favours solid PtI3 after HI, by 0.09 eV an atom. The model keeps such atoms on top, for another dose to remove, so a real film may be less pure, or that solid. ", "rev-vdW-DF2": 323.0, "r²SCAN+rVV10": 323.0, "optB88-vdW": 323.0}, {"member": "N2H4", "note": "None up to 923 K in RPBE. Perhaps lower in rev-vdW-DF2, r²SCAN+rVV10 and optB88-vdW. ", "rev-vdW-DF2": 323.0, "r²SCAN+rVV10": 323.0, "optB88-vdW": 323.0}, {"member": "N2O", "note": "None up to 923 K in RPBE. Perhaps lower in rev-vdW-DF2, r²SCAN+rVV10 and optB88-vdW.", "rev-vdW-DF2": 323.0, "r²SCAN+rVV10": 323.0, "optB88-vdW": 323.0}, {"member": "NH3", "note": "None up to 923 K in RPBE. Perhaps lower in rev-vdW-DF2, r²SCAN+rVV10 and optB88-vdW.", "rev-vdW-DF2": 323.0, "r²SCAN+rVV10": 323.0, "optB88-vdW": 323.0}, {"member": "NH3 and then H2", "note": "None up to 923 K in RPBE. Perhaps lower in rev-vdW-DF2, r²SCAN+rVV10 and optB88-vdW. ", "rev-vdW-DF2": 323.0, "r²SCAN+rVV10": 323.0, "optB88-vdW": 323.0}, {"member": "O2", "note": "None up to 923 K in RPBE. Perhaps lower in rev-vdW-DF2, r²SCAN+rVV10 and optB88-vdW. With shared crowding, 373 K. At 75 °C rev-vdW-DF2 favours solid Pt3O4 after O2, by 0.13 eV an atom. The model keeps such atoms on top, for another dose to remove, so a real film may be less pure, or that solid. PtO2 leaves as fast as its vapour pressure in the model allows at 450 to 500 °C in optB88-vdW. That rate is an upper bound, and the pressure can be several powers of ten off, so any etching, onset or end of growth there is unsure. Up to 400 °C the film is etched as PtO2 in only some functionals (300 to 400 °C in RPBE), so that may be their error. At 300 °C that gas's vapour pressure is about 1e-11 Pa in rev-vdW-DF2, 1e-18 Pa in r²SCAN+rVV10, 1e-12 Pa in optB88-vdW and 1e2 Pa in RPBE.", "rev-vdW-DF2": 323.0, "r²SCAN+rVV10": 323.0, "optB88-vdW": 323.0}, {"member": "O2 and then CH3OH", "note": "None up to 923 K in RPBE. Perhaps lower in r²SCAN+rVV10. With shared crowding, 373 K. The cycles already deposit from 323 K in rev-vdW-DF2 (solid C) and 323 K in optB88-vdW (solid C), and only the favouring of that solid keeps this from counting. How much of it would form wasn't calculated. Its outcome depends on steps whose tops weren't found. PtO2 leaves as fast as its vapour pressure in the model allows at 450 to 500 °C in optB88-vdW. That rate is an upper bound, and the pressure can be several powers of ten off, so any etching, onset or end of growth there is unsure. Up to 400 °C the film is etched as PtO2 in only some functionals (300 to 400 °C in RPBE), so that may be their error. At 300 °C that gas's vapour pressure is about 1e-11 Pa in rev-vdW-DF2, 1e-18 Pa in r²SCAN+rVV10, 1e-12 Pa in optB88-vdW and 1e2 Pa in RPBE.", "rev-vdW-DF2": 498.0, "r²SCAN+rVV10": 323.0, "optB88-vdW": 473.0}, {"member": "O2 and then H2", "note": "None up to 923 K in RPBE. Perhaps lower in rev-vdW-DF2, r²SCAN+rVV10 and optB88-vdW. At 50 °C rev-vdW-DF2 favours solid Pt3O4 after O2, by 0.12 eV an atom. The model keeps such atoms on top, for another dose to remove, so a real film may be less pure, or that solid. PtO2 leaves as fast as its vapour pressure in the model allows at 450 to 500 °C in optB88-vdW. That rate is an upper bound, and the pressure can be several powers of ten off, so any etching, onset or end of growth there is unsure. Up to 400 °C the film is etched as PtO2 in only some functionals (325 to 400 °C in RPBE), so that may be their error. At 325 °C that gas's vapour pressure is about 1e-10 Pa in rev-vdW-DF2, 1e-17 Pa in r²SCAN+rVV10, 1e-11 Pa in optB88-vdW and 1e3 Pa in RPBE.", "rev-vdW-DF2": 323.0, "r²SCAN+rVV10": 323.0, "optB88-vdW": 323.0}, {"member": "O2 and then NH3", "note": "None up to 923 K in RPBE. Perhaps lower in rev-vdW-DF2, r²SCAN+rVV10 and optB88-vdW. With shared crowding, 373 K. At 75 °C rev-vdW-DF2 favours solid Pt3O4 after O2, by 0.13 eV an atom; and PtO2 after NH3, by 0.26 eV an atom. The model keeps such atoms on top, for another dose to remove, so a real film may be less pure, or that solid. PtO2 leaves as fast as its vapour pressure in the model allows at 450 to 500 °C in optB88-vdW. That rate is an upper bound, and the pressure can be several powers of ten off, so any etching, onset or end of growth there is unsure. Up to 400 °C the film is etched as PtO2 in only some functionals (325 and 400 °C in RPBE), so that may be their error. At 325 °C that gas's vapour pressure is about 1e-10 Pa in rev-vdW-DF2, 1e-17 Pa in r²SCAN+rVV10, 1e-11 Pa in optB88-vdW and 1e3 Pa in RPBE.", "rev-vdW-DF2": 323.0, "r²SCAN+rVV10": 323.0, "optB88-vdW": 323.0}, {"member": "O3", "note": "None up to 923 K in RPBE. Perhaps lower in rev-vdW-DF2, r²SCAN+rVV10 and optB88-vdW. With shared crowding, 498 K. At 75 °C rev-vdW-DF2 favours solid PtO2 after O3, by 0.91 eV an atom. The model keeps such atoms on top, for another dose to remove, so a real film may be less pure, or that solid. PtO2 leaves as fast as its vapour pressure in the model allows at 425 to 650 °C in rev-vdW-DF2; 625 to 650 °C in r²SCAN+rVV10; 450 to 650 °C in optB88-vdW; 75 to 300 °C in RPBE. That rate is an upper bound, and the pressure can be several powers of ten off, so any etching, onset or end of growth there is unsure. Up to 400 °C the film is etched as PtO2 in only some functionals (100 to 400 °C in RPBE), so that may be their error. At 100 °C that gas's vapour pressure is about 1e-25 Pa in rev-vdW-DF2, 1e-36 Pa in r²SCAN+rVV10, 1e-27 Pa in optB88-vdW and 1e-5 Pa in RPBE. Near or below the simulated amounts of O*, DFT's layers rebuild the face or react, so their saturation is unsure, and a real face may go on reacting.", "rev-vdW-DF2": 323.0, "r²SCAN+rVV10": 323.0, "optB88-vdW": 323.0}, {"member": "O3 and then H2", "note": "None up to 923 K in RPBE. Perhaps lower in rev-vdW-DF2, r²SCAN+rVV10 and optB88-vdW. At 50 °C rev-vdW-DF2 favours solid PtO2 after O3, by 0.94 eV an atom. The model keeps such atoms on top, for another dose to remove, so a real film may be less pure, or that solid. PtO2 leaves as fast as its vapour pressure in the model allows at 425 to 650 °C in rev-vdW-DF2; 625 to 650 °C in r²SCAN+rVV10; 450 to 650 °C in optB88-vdW; 75 to 300 °C in RPBE. That rate is an upper bound, and the pressure can be several powers of ten off, so any etching, onset or end of growth there is unsure. Up to 400 °C the film is etched as PtO2 in only some functionals (100 to 400 °C in RPBE), so that may be their error. At 100 °C that gas's vapour pressure is about 1e-25 Pa in rev-vdW-DF2, 1e-36 Pa in r²SCAN+rVV10, 1e-27 Pa in optB88-vdW and 1e-5 Pa in RPBE. Near or below the simulated amounts of O*, DFT's layers rebuild the face or react, so their saturation is unsure, and a real face may go on reacting.", "rev-vdW-DF2": 323.0, "r²SCAN+rVV10": 323.0, "optB88-vdW": 323.0}, {"member": "chd", "note": "None up to 923 K in RPBE. Perhaps lower in rev-vdW-DF2, r²SCAN+rVV10 and optB88-vdW.", "rev-vdW-DF2": 323.0, "r²SCAN+rVV10": 323.0, "optB88-vdW": 323.0}], "agreement": {"all methods": {"on_each_member's_sign": {"agree": 19, "disagree": 0}, "on_each_pair's_order": {"agree": 0, "disagree": 0, "too_close_to_tell": 171}}, "rev-vdW-DF2 against r²SCAN+rVV10": {"on_each_member's_sign": {"agree": 19, "disagree": 0}, "on_each_pair's_order": {"agree": 0, "disagree": 0, "too_close_to_tell": 171}, "mean_difference": 27.6, "mean_absolute_difference_as_percent_of_the_mean_size": 9.3, "mean_absolute_difference_in_changes_between_members_as_percent_of_their_mean_size": null}, "optB88-vdW against r²SCAN+rVV10": {"on_each_member's_sign": {"agree": 19, "disagree": 0}, "on_each_pair's_order": {"agree": 0, "disagree": 0, "too_close_to_tell": 171}, "mean_absolute_difference_as_percent_of_the_mean_size": 8.5, "mean_absolute_difference_in_changes_between_members_as_percent_of_their_mean_size": null}}}, {"quantity": "the width of the film's window of self-limited growth up to 400 °C, in K (25 for each temperature in it)", "methods_and_checks": ["Our own mean-field simulations of thermal ALD on one face of the film, every 25 °C from 50 to 650 °C, with rate constants from plane-wave DFT: rev-vdW-DF2's structures and vibrations, and each functional's single points. Doses are 10 Pa of the precursor for 2 s and 100 Pa of each co-reactant for 10 s. optB88-vdW is close kin to rev-vdW-DF2, and RPBE has no dispersion, which can give a molecule a false barrier to landing. The model has only the film's own surface and buries free carbon only where a quantity says so, so it can miss the decomposition that ends a real window. It assumes that by-products never return, so that an uphill cycle can run, that a dose of Si or B limits itself, and that just one layer of a compound film can react in a cycle, and mixes freely. It also assumes that H and a co-reactant's own species don't crowd the precursor's, though in DFT's layers they do. Many windows rest on that, so a note gives rev-vdW-DF2's value with shared crowding where it differs. Each cycle has its own list of steps, whose choice can change a carbon-bearing precursor's growth hundreds of times, and decide whether there is any. A full layer can jam, since a step's products need their whole size in it, which can give a false lack of growth. Growth can be very sensitive to those sizes: making one residue 7% smaller cut one cycle's a hundredfold, and giving fragments that differ only in H their own sizes, in place of one, moved some onsets by over 200 K, in several functionals alike. Growth counts as the film's where it's near its composition, the precursor doesn't go on depositing with its residues, and no one foreign solid stays favoured, with over one atom a nm² of its foreign elements on the face, through all the doses (in unlimited growth, the precursor's) of the last cycle, or of most of the last ones where they swing. One usually is after some dose, so a real film may be impure. Growth doesn't count as self-limited where a longer dose of the precursor, or of a co-reactant with Al or Zn, was found to raise the deposit steeply, to several layers. All four functionals put every checked deposition from a halide, a carbonyl or RuO4 too far uphill, by about half of its enthalpy's mean size, so a lack of growth, or etching, may be false even where they agree. This model missed our pass mark against published processes (70% of each outcome right, and temperatures within 50 K, better than guessing their median and 75% in order). So did an earlier version, whose cases guided its changes. It ran at its own doses, on flat faces, and is fitted to no case, but wasn't built blind to any. Growth counted, self-limited or not, at any temperature that the paper tried, unless one foreign solid stayed favoured. The figures are rev-vdW-DF2's. Its new cases are too few for a pass. Of 6 processes that grew the metal, it grew it in 3, but all of those are just old cases with one more dose. In 6 that grew an oxide or a nitride, it grew no metal, but nothing else either. For 7 precursors, its temperatures of decomposition were a mean 219 K from the published ones (42% of the absolute temperature; +162 K with its sign), or 120 K (23%; +40 K) if their carbon can become graphite, against 85 K for guessing their median. Many of the published ones are only upper bounds, and one is disputed. On the old cases, which are no test of the changes, it grew the metal in 19 of the 24 that did (RPBE in 4, and rev-vdW-DF2 in 2 if every adsorbate crowds every other), and wrongly in 3 of the 11 that didn't. It was off by 78 K (16%; +58 K) in 18 lowest reported temperatures of growth, against 47 K for guessing, and by 267 K (50%; +255 K) in 8 of decomposition, or 126 K (24%; +37 K) with graphite, against 86 K. Temperatures outside 50 to 650 °C count as those ends, and without graphite 9 of the 15 precursors didn't decompose below 650 °C. Most of the processes that grew the metal burn the ligands of Ru, Rh or Ir, and none confirms the model's growth from a chloride, or of a silicide or an aluminide. The model also missed our pass mark on published processes for Co, Cu, Ni, Pt, W and four nitrides, with no silicide or aluminide among them. They were listed beforehand, but the model was then changed after runs on closely related cycles, and a few weren't calculated. In rev-vdW-DF2 it grew the metal in 13 of 15 that did (7 if every adsorbate crowds every other, and 4 in RPBE), though two of those were only a Cu precursor's own decomposition. The count stayed at 13 until more of nitrogen's steps were added, which made it 14, but that came after these results had been seen, so the gain is no test. It grew the metal in just 2 of 12 more that had been set aside as poorer tests. It grew a conducting nitride in 2 of 10 that did, and only from 450 °C. Of 28 that gave an oxide, another nitride or nothing, it wrongly grew the conductor in 11 (4 with that crowding), and nothing in 14. With O₂ or O₃ as the only co-reactant, all 12 processes of Co, Cu, Ni and W really gave oxides, but it gave the metal in 7. It was off by a mean 122 K (23% of the absolute temperature; +89 K with its sign) in 11 lowest reported temperatures of growth, most of all on the nitrides, against 79 K for guessing their median. In 11 temperatures of decomposition, many only bounds and none on Cu or Ni, it was off by 264 K (51%; +264 K), or 135 K (26%; +84 K) with graphite, against 66 K. Those figures count as 650 °C the 2 that didn't grow below that, and the 7 that didn't decompose (1 with graphite)."], "members": [{"member": "(CH3)2NNH2", "rev-vdW-DF2": 0.0, "r²SCAN+rVV10": 0.0, "optB88-vdW": 0.0, "RPBE": 0.0}, {"member": "(CH3)3CNH2", "rev-vdW-DF2": 0.0, "r²SCAN+rVV10": 0.0, "optB88-vdW": 0.0, "RPBE": 0.0}, {"member": "CH3CH(CH3)OH", "rev-vdW-DF2": 0.0, "r²SCAN+rVV10": 0.0, "optB88-vdW": 0.0, "RPBE": 0.0}, {"member": "CH3CH2I and then H2", "rev-vdW-DF2": 0.0, "r²SCAN+rVV10": 0.0, "optB88-vdW": 0.0, "RPBE": 0.0}, {"member": "CH3CH2OH", "rev-vdW-DF2": 0.0, "r²SCAN+rVV10": 0.0, "optB88-vdW": 0.0, "RPBE": 0.0}, {"member": "CH3OH", "note": "Its outcome depends on steps whose tops weren't found.", "rev-vdW-DF2": 0.0, "r²SCAN+rVV10": 0.0, "optB88-vdW": 0.0, "RPBE": 0.0}, {"member": "H2", "rev-vdW-DF2": 0.0, "r²SCAN+rVV10": 0.0, "optB88-vdW": 0.0, "RPBE": 0.0}, {"member": "H2O", "rev-vdW-DF2": 0.0, "r²SCAN+rVV10": 0.0, "optB88-vdW": 0.0, "RPBE": 0.0}, {"member": "H2O2", "note": "With shared crowding, 0 K. At 75 °C rev-vdW-DF2 favours solid PtO2 after H2O2, by 0.40 eV an atom. The model keeps such atoms on top, for another dose to remove, so a real film may be less pure, or that solid. PtO2 leaves as fast as its vapour pressure in the model allows at 425 to 525 °C in rev-vdW-DF2; 625 to 650 °C in r²SCAN+rVV10; 450 to 600 °C in optB88-vdW. That rate is an upper bound, and the pressure can be several powers of ten off, so any etching, onset or end of growth there is unsure. Up to 400 °C the film is etched as PtO2 in only some functionals (225 to 400 °C in RPBE), so that may be their error. At 225 °C that gas's vapour pressure is about 1e-15 Pa in rev-vdW-DF2, 1e-23 Pa in r²SCAN+rVV10, 1e-16 Pa in optB88-vdW and 1e0 Pa in RPBE.", "optB88-vdW": 0.0, "RPBE": 0.0}, {"member": "HCHO", "note": "Its outcome depends on steps whose tops weren't found.", "rev-vdW-DF2": 0.0, "r²SCAN+rVV10": 0.0, "optB88-vdW": 0.0, "RPBE": 0.0}, {"member": "HCOOH", "rev-vdW-DF2": 0.0, "r²SCAN+rVV10": 0.0, "optB88-vdW": 0.0, "RPBE": 0.0}, {"member": "HI and then H2", "rev-vdW-DF2": 0.0, "r²SCAN+rVV10": 0.0, "optB88-vdW": 0.0, "RPBE": 0.0}, {"member": "N2H4", "rev-vdW-DF2": 0.0, "r²SCAN+rVV10": 0.0, "optB88-vdW": 0.0, "RPBE": 0.0}, {"member": "N2O", "rev-vdW-DF2": 0.0, "r²SCAN+rVV10": 0.0, "optB88-vdW": 0.0, "RPBE": 0.0}, {"member": "NH3", "note": "With shared crowding, 25 K.", "rev-vdW-DF2": 0.0, "r²SCAN+rVV10": 0.0, "optB88-vdW": 0.0, "RPBE": 0.0}, {"member": "NH3 and then H2", "note": "With shared crowding, 25 K. ", "rev-vdW-DF2": 0.0, "r²SCAN+rVV10": 0.0, "optB88-vdW": 0.0, "RPBE": 0.0}, {"member": "O2", "note": "With shared crowding, 0 K. At 75 °C rev-vdW-DF2 favours solid Pt3O4 after O2, by 0.13 eV an atom. The model keeps such atoms on top, for another dose to remove, so a real film may be less pure, or that solid. PtO2 leaves as fast as its vapour pressure in the model allows at 450 to 500 °C in optB88-vdW. That rate is an upper bound, and the pressure can be several powers of ten off, so any etching, onset or end of growth there is unsure. Up to 400 °C the film is etched as PtO2 in only some functionals (300 to 400 °C in RPBE), so that may be their error. At 300 °C that gas's vapour pressure is about 1e-11 Pa in rev-vdW-DF2, 1e-18 Pa in r²SCAN+rVV10, 1e-12 Pa in optB88-vdW and 1e2 Pa in RPBE.", "RPBE": 0.0}, {"member": "O2 and then CH3OH", "note": "Its outcome depends on steps whose tops weren't found. PtO2 leaves as fast as its vapour pressure in the model allows at 450 to 500 °C in optB88-vdW. That rate is an upper bound, and the pressure can be several powers of ten off, so any etching, onset or end of growth there is unsure. Up to 400 °C the film is etched as PtO2 in only some functionals (300 to 400 °C in RPBE), so that may be their error. At 300 °C that gas's vapour pressure is about 1e-11 Pa in rev-vdW-DF2, 1e-18 Pa in r²SCAN+rVV10, 1e-12 Pa in optB88-vdW and 1e2 Pa in RPBE.", "rev-vdW-DF2": 0.0, "optB88-vdW": 0.0, "RPBE": 0.0}, {"member": "O2 and then H2", "note": "At 50 °C rev-vdW-DF2 favours solid Pt3O4 after O2, by 0.12 eV an atom. The model keeps such atoms on top, for another dose to remove, so a real film may be less pure, or that solid. PtO2 leaves as fast as its vapour pressure in the model allows at 450 to 500 °C in optB88-vdW. That rate is an upper bound, and the pressure can be several powers of ten off, so any etching, onset or end of growth there is unsure. Up to 400 °C the film is etched as PtO2 in only some functionals (325 to 400 °C in RPBE), so that may be their error. At 325 °C that gas's vapour pressure is about 1e-10 Pa in rev-vdW-DF2, 1e-17 Pa in r²SCAN+rVV10, 1e-11 Pa in optB88-vdW and 1e3 Pa in RPBE.", "optB88-vdW": 0.0, "RPBE": 0.0}, {"member": "O2 and then NH3", "note": "With shared crowding, 0 K. At 75 °C rev-vdW-DF2 favours solid Pt3O4 after O2, by 0.13 eV an atom; and PtO2 after NH3, by 0.26 eV an atom. The model keeps such atoms on top, for another dose to remove, so a real film may be less pure, or that solid. PtO2 leaves as fast as its vapour pressure in the model allows at 450 to 500 °C in optB88-vdW. That rate is an upper bound, and the pressure can be several powers of ten off, so any etching, onset or end of growth there is unsure. Up to 400 °C the film is etched as PtO2 in only some functionals (325 and 400 °C in RPBE), so that may be their error. At 325 °C that gas's vapour pressure is about 1e-10 Pa in rev-vdW-DF2, 1e-17 Pa in r²SCAN+rVV10, 1e-11 Pa in optB88-vdW and 1e3 Pa in RPBE.", "RPBE": 0.0}, {"member": "O3", "note": "With shared crowding, 0 K. At 75 °C rev-vdW-DF2 favours solid PtO2 after O3, by 0.91 eV an atom. The model keeps such atoms on top, for another dose to remove, so a real film may be less pure, or that solid. PtO2 leaves as fast as its vapour pressure in the model allows at 425 to 650 °C in rev-vdW-DF2; 625 to 650 °C in r²SCAN+rVV10; 450 to 650 °C in optB88-vdW; 75 to 300 °C in RPBE. That rate is an upper bound, and the pressure can be several powers of ten off, so any etching, onset or end of growth there is unsure. Up to 400 °C the film is etched as PtO2 in only some functionals (100 to 400 °C in RPBE), so that may be their error. At 100 °C that gas's vapour pressure is about 1e-25 Pa in rev-vdW-DF2, 1e-36 Pa in r²SCAN+rVV10, 1e-27 Pa in optB88-vdW and 1e-5 Pa in RPBE. Near or below the simulated amounts of O*, DFT's layers rebuild the face or react, so their saturation is unsure, and a real face may go on reacting.", "RPBE": 0.0}, {"member": "O3 and then H2", "note": "At 50 °C rev-vdW-DF2 favours solid PtO2 after O3, by 0.94 eV an atom. The model keeps such atoms on top, for another dose to remove, so a real film may be less pure, or that solid. PtO2 leaves as fast as its vapour pressure in the model allows at 425 to 650 °C in rev-vdW-DF2; 625 to 650 °C in r²SCAN+rVV10; 450 to 650 °C in optB88-vdW; 75 to 300 °C in RPBE. That rate is an upper bound, and the pressure can be several powers of ten off, so any etching, onset or end of growth there is unsure. Up to 400 °C the film is etched as PtO2 in only some functionals (100 to 400 °C in RPBE), so that may be their error. At 100 °C that gas's vapour pressure is about 1e-25 Pa in rev-vdW-DF2, 1e-36 Pa in r²SCAN+rVV10, 1e-27 Pa in optB88-vdW and 1e-5 Pa in RPBE. Near or below the simulated amounts of O*, DFT's layers rebuild the face or react, so their saturation is unsure, and a real face may go on reacting.", "optB88-vdW": 0.0, "RPBE": 0.0}, {"member": "chd", "rev-vdW-DF2": 0.0, "r²SCAN+rVV10": 0.0, "optB88-vdW": 0.0, "RPBE": 0.0}]}]}